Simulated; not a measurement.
{"material": "I4₁/amd YSi₂(001) on R-3m Ba₂NF(10-14)", "family": "metals on semiconductors and insulators", "design": {"substrate": "Ba2NF", "film": "YSi2", "fit": 1}, "method": "One abrupt interface between two stoichiometric slabs in vacuum, at 0 K, with the film strained to the substrate. Indices are on the axes of each space group's standard setting. Each crystal was relaxed beforehand in r²SCAN+rVV10 in VASP. The learned potential PET-MAD ranked its faces and endings, and with D3 chose the arrangement, and but for magnetic metals and some other magnets set the film's thinning and inner displacements and each slab's far face, which DFT holds as they are. r²SCAN+rVV10 in our DFT code (PAW, 480 eV, dipole correction) relaxed up to 6 Å on each side of the interface, and the same atoms of each slab alone, for up to three pairs of endings. The values are those of the pair with the highest work of separation less the cost of its two cuts, which is the potential's less what the bare slabs gain in DFT. Band edges are those of the unstrained bulk crystals in HSE06, plus any spin–orbit shift from r²SCAN in VASP, lined up by the atoms' potentials in each slab's middle, and followed to the interface along any field there.", "check_against_measurements": {"summary": "The barriers were compared with published measurements on 249 pairs, whatever face was measured and with a pair's two barriers related by its measured gap, and were 0.45 eV off for electrons and 0.53 for holes (root mean square), with the largest misses on wide gaps. Their differences between two substrates under one metal beat predicting none, though for electrons only narrowly without the gaps of over 5 eV, but those between two metals on one substrate didn't: they were 0.44 eV off against 0.38, though 70% of those measured at 0.2 eV or more had the right sign. The works were compared with those of 62 pairs, mostly from liquid drops on ceramics or glass and then raised by 28% (the median by which the solid metals' calculated surface energies exceed their liquids' measured surface tensions), and were 0.76 J/m² too high on average, most of all on nitrides, SiC and diamond, and their differences were worse than predicting none (1.04 against 0.54 J/m²). The dipole is unchecked. Where two metals' barriers were calculated to differ by 0.65 eV or more, the measured difference was typically a third of that, so a ranking of metals is the calculation's, and may not hold in real contacts. The 25 electron barriers that were calculated at 0.6 eV or less, with 1.5 eV or more for holes, were 0.5 eV too low on average. About a fifth of the library was added after this comparison: most of its magnets, ordered alloys and semimetals, every crystal of over 24 atoms, and those with Pr, Nd or a noble gas. Eleven electron barriers with those metals, seven of them Cr's, were then 0.77 eV off, or 0.43 without Cr on BN, which was 2.2 eV too low. Three more were stopped unfinished.", "properties": {"electron barrier": {"bar": "missed, with an error in a change of substrate of 0.63 eV, against a bar of 0.40 and 1.31 for predicting no change", "least_change_taken_as_resolved": "0.65 eV"}, "hole barrier": {"bar": "missed, with an error in a change of substrate of 0.80 eV, against a bar of 0.40 and 1.71 for predicting no change", "least_change_taken_as_resolved": "0.8 eV"}}, "failed": {"a barrier's change between two metals on one substrate": "an error of 0.44 eV, against a bar of 0.40 and 0.38 for predicting no change", "work of separation": "an error in a change of 1.04 J/m², against a bar of 0.45 and 0.54 for predicting no change"}}, "known_limit": "Against measurements of liquid metals on crystals with a gap, this method's works of separation did worse than predicting no change. They are those of ideal, clean faces, and can be many times the measured ones, above all on diamond, SiC and nitrides. Our DFT code often warns that a k-mesh, which is shifted off Γ, lacks the crystal's symmetry. For 107 bulk crystals with that warning, the HSE06 gaps were within 0.1 eV of VASP's. Its effect on the slabs is untested.", "warnings": ["Nothing tests how far the two crystals would react in time, or whether this interface could be grown. Other faces, endings or oxygen contents can give very different values."], "caution": "Some of these results are doubtful; see the notes after them.", "substrate": {"formula": "Ba2NF", "space_group": "R-3m", "lattice_lengths_A": [3.977, 3.977, 19.709], "face": "(10-14)", "cells_in_the_ending": 1, "outer_planes_before_relaxing": "Ba₂NF, Ba₂NF at 2.9 Å", "on_the_relaxed_bare_face": "each element's outermost atom lies at a depth of 0.0 Å for Ba, 0.2 Å for F and 0.4 Å for N", "hse06_gap_eV": 1.84, "r2scan_rvv10_gap_without_spin_orbit_coupling_eV": 1.1, "spin_orbit_coupling_included": true, "bare_ionisation_energy_eV": 2.84, "bare_electron_affinity_eV": 1.0}, "film": {"formula": "YSi2", "space_group": "I4_1/amd", "lattice_lengths_A": [3.953, 3.953, 14.593], "face": "(001)", "cells_in_the_ending": 1, "outer_planes_before_relaxing": "Si, Y at 1.2 Å, Si at 2.4 Å", "on_the_relaxed_bare_face": "each element's outermost atom lies at a depth of 0.0 Å for Si and 1.1 Å for Y", "note": "The lattice lengths are the unstrained crystal's, and the bare levels the strained film's.", "bare_work_function_eV": 4.51}, "fit": "2 cells of YSi₂(001) on 1 of Ba₂NF(10-14), with [010] along [1-210], in 31.9 Å² and 56 atoms; the film is strained by +1.4% and +0.6% in the plane and −1.4% along its normal", "values": {"electron_barrier_eV": 0.15, "hole_barrier_eV": 1.68, "work_of_separation_J_per_m2": 1.6, "shortest_distance_across_A": 1.76, "interface_dipole_eV": 3.36}, "standard_errors": {"electron_barrier_eV": 0.2, "hole_barrier_eV": 0.2, "interface_dipole_eV": 0.2}, "definitions": {"electron_barrier_eV": "The substrate's conduction edge less the Fermi level.", "hole_barrier_eV": "The Fermi level less the substrate's valence edge.", "work_of_separation_J_per_m2": "The energy to part the interface into two relaxed slabs, with the film still strained.", "shortest_distance_across_A": "The shortest distance between an atom of the substrate and one of the film.", "interface_dipole_eV": "How far joining raises the film's levels against the substrate's, from where a common vacuum level puts them.", "standard_errors": "Rough allowances for tied endings, a field in a slab, charge in r²SCAN's bands or a semimetal's gap on the k-mesh. They aren't statistical, and leave out the method's own error."}, "search": ["the learned potential PET-MAD, with D3's dispersion, relaxed 32 placings, and has a work of separation of 1.72 J/m² for this one", "Ba₂NF ends, before relaxing and in one cell of its face, in Ba₂NF, Ba₂NF at 2.9 Å", "YSi₂ ends, before relaxing and in one cell of its face, in Si, Y at 1.2 Å, Si at 2.4 Å"], "other_endings": [], "bonding": "shortest distance across 1.76 Å (Si–N, the film's atom first); contacts within 1.17 times their covalent radii and 0.7 Å of both atoms' shortest: Si–N 3.1 per nm² at 1.76 Å, Y–Ba 6.3 per nm² at 3.57–3.66 Å, Si–Ba 6.3 per nm² at 3.60–3.61 Å", "structure": {"cell_A": [[3.977, 0.0, 0.0], [0.0, 8.015, 0.0], [0.0, 0.0, 50.4]], "symbols": "Ba N F Ba Ba N F Ba Ba N F Ba Ba N F Ba Ba N F Ba Ba N F Ba Ba N F Ba Ba N F Ba Si Y Si Si Y Si Si Y Si Si Y Si Si Y Si Si Y Si Si Y Si Si Y Si", "substrate_atoms": 32, "positions_from_the_learned_potential_A": [[0.0, 0.51, 7.55], [1.99, 2.2, 7.9], [2.0, 6.34, 7.74], [3.97, 4.15, 7.78], [1.98, 2.36, 10.44], [3.98, 4.27, 10.46], [0.01, 0.23, 10.35], [1.99, 6.12, 10.57], [0.0, 4.28, 13.27], [1.99, 6.17, 13.35], [1.99, 2.16, 13.35], [3.98, 0.04, 13.43], [1.99, 6.25, 16.09], [3.98, 0.12, 16.17], [3.98, 4.13, 16.17], [1.99, 2.01, 16.25], [0.0, 0.21, 18.91], [1.99, 2.1, 18.99], [1.99, 6.1, 18.99], [3.98, 3.98, 19.07], [1.99, 2.18, 21.74], [3.98, 4.07, 21.82], [3.98, 0.06, 21.82], [1.99, 5.96, 21.9], [3.98, 4.12, 24.5], [1.99, 6.05, 24.79], [1.99, 1.97, 24.87], [3.97, 7.83, 24.89], [1.98, 5.79, 27.53], [0.0, 7.89, 27.72], [3.97, 3.72, 27.08], [1.98, 1.9, 27.71], [2.0, 3.77, 42.85], [0.01, 1.77, 41.77], [2.0, 3.77, 40.56], [2.0, 1.76, 39.35], [0.01, 3.77, 38.16], [2.0, 1.77, 37.05], [0.01, 1.77, 35.82], [2.0, 3.78, 34.71], [0.01, 1.68, 33.51], [0.01, 3.77, 32.4], [2.0, 1.76, 31.3], [3.96, 7.79, 29.45], [2.0, 7.77, 42.85], [0.01, 5.77, 41.77], [2.0, 7.78, 40.56], [2.0, 5.77, 39.35], [0.01, 7.78, 38.16], [2.0, 5.78, 37.05], [0.01, 5.78, 35.82], [2.0, 7.78, 34.71], [0.01, 5.86, 33.5], [0.02, 7.78, 32.09], [2.0, 5.8, 31.23], [0.01, 3.76, 30.09]], "relaxed_positions_A": [[0.0, 0.51, 7.55], [1.99, 2.2, 7.9], [2.0, 6.34, 7.74], [3.97, 4.15, 7.78], [1.98, 2.36, 10.44], [3.98, 4.27, 10.46], [0.01, 0.23, 10.35], [1.99, 6.12, 10.57], [0.0, 4.28, 13.27], [1.99, 6.17, 13.35], [1.99, 2.16, 13.35], [3.98, 0.04, 13.43], [1.99, 6.25, 16.09], [3.98, 0.12, 16.17], [3.98, 4.13, 16.17], [1.99, 2.01, 16.25], [0.0, 0.21, 18.91], [1.99, 2.1, 18.99], [1.99, 6.1, 18.99], [3.98, 3.98, 19.07], [1.99, 2.18, 21.74], [3.98, 4.07, 21.82], [3.98, 0.06, 21.82], [1.99, 5.96, 21.9], [3.98, 4.12, 24.51], [1.99, 6.04, 24.72], [1.99, 1.97, 24.84], [3.98, 7.86, 24.9], [1.99, 5.83, 27.56], [-0.0, 7.9, 27.66], [3.97, 3.71, 27.04], [1.99, 1.92, 27.71], [2.0, 3.76, 42.85], [0.01, 1.76, 41.77], [2.0, 3.76, 40.56], [2.0, 1.76, 39.34], [0.01, 3.76, 38.16], [2.0, 1.76, 37.05], [0.01, 1.76, 35.82], [2.0, 3.77, 34.71], [0.01, 1.66, 33.51], [0.01, 3.78, 32.38], [2.0, 1.78, 31.28], [3.97, 7.83, 29.42], [2.0, 7.77, 42.85], [0.01, 5.77, 41.77], [2.0, 7.77, 40.56], [2.0, 5.77, 39.34], [0.01, 7.77, 38.16], [2.0, 5.77, 37.05], [0.01, 5.77, 35.82], [2.0, 7.77, 34.72], [0.01, 5.88, 33.5], [0.01, 7.78, 31.95], [2.0, 5.77, 31.22], [0.01, 3.77, 30.08]], "largest_force_eV_per_A": 0.014}, "notes_on_the_results": {"warnings": ["The Fermi level has reached r²SCAN's own conduction band, whose carriers hold it back, so the barriers are less sure. The edges are read just behind the relaxed atoms."]}, "run_times": ["structure search with the learned potential PET-MAD and D3 (56 atoms): 62 s on 16 vCPUs (AMD EPYC).", "r²SCAN+rVV10 potentials and edges of a bulk crystal in our DFT code (4 atoms): 5 s on 16 vCPUs (AMD EPYC).", "HSE06 band edges of a bulk crystal in our DFT code (4 atoms): 5 s on 16 vCPUs (AMD EPYC).", "r²SCAN+rVV10 relaxation of a slab in our DFT code, 3 runs (24 to 56 atoms): 23 to 294 s each on 16 vCPUs (AMD EPYC, Intel Xeon).", "r²SCAN+rVV10 single point of a slab in our DFT code, 3 runs (24 to 56 atoms): 22 to 194 s each on 16 vCPUs (Intel Xeon)."]}